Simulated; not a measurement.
{"formula": "Fr2PCl5", "space_group": "I4mm", "property": "Bader charges", "method": {"name": "r²SCAN+rVV10, with Bader's analysis of the density", "program": "our DFT code", "known_error": "In our tests on over 100 crystals, our DFT code's and VASP's mean charges of an element differed by 0.01 e in the median, and by about 0.3 e at most, in perchlorates, where our DFT code's match a calculation with all the electrons."}, "notes": ["Sites are numbered by element in the order of the structure's list, and are given only where an element's atoms differ by 0.05 e or more.", "A Bader charge is not an oxidation state: in a salt it's usually smaller, and in an alloy it also counts how the atoms share the space.", "Our own script averages the atoms' charges, and gives any maximum of the density on a bond between two like atoms of a non-metal or metalloid to those atoms.", "The values leave out spin–orbit coupling.", "The remaining notes are on the crystal's structure and ground state.", "Nearly all the compounds of Fr from which the hull is built are copies of like elements' compounds, so a missing competing phase is likelier than usual.", "The gap of a halide in r²SCAN+rVV10 is typically 25 to 35% too narrow, by our tests."], "structure": {"cell": {"a": 7.63, "c": 9.434}, "sites": [["Fr", "4b", 0, 0.5, 0], ["P", "2a", 0, 0, 0.2426], ["Cl", "2a", 0, 0, 0.0208], ["Cl", "8c", 0.225, 0.225, 0.2497]], "relaxed_in": "r²SCAN+rVV10", "starting_structure": "a guess, made by putting other elements into another crystal's structure, with its cell estimated from like compounds, by learned potentials and a fit to DFT's volumes"}, "values": {"mean_charges_e": {"Fr": 0.89, "P": 1.28, "Cl": -0.61}, "charges_of_unlike_sites_e": {"Cl1": -0.54, "Cl2": -0.63}, "mean_basin_volumes_Å3": {"Fr": 40.9, "P": 15.2, "Cl": 31.9}}, "ground_state": {"method": "r²SCAN+rVV10", "program": "our DFT code", "energy_above_hull_meV_per_atom": 34, "magnetic_order": "none"}, "notes_on_the_results": {"notes": ["The basins leave out 7% of the cell, where the density is under 0.001 electrons per bohr³."]}, "run_times": {"this_property": ["Our DFT code, r²SCAN+rVV10 single point with Bader charges (8 atoms, 144 k-points): 47 s on 4 vCPUs (Intel Xeon)."]}}